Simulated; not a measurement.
{"property": "local vibrational modes of a defect", "host": "α-Al₂O₃", "formula": "Al2O3", "defect": "an interstitial Al", "symbol": "Al_i", "charge": "-1", "space_group_of_the_host": "R-3c", "series": ["Local modes of an interstitial atom in α-Al₂O₃", "Local modes of Al_i in α-Al₂O₃, by charge", "Local modes of Al_i(-1) across hosts"], "method": "Every value is calculated by DFT, and not measured, in the plane-wave PAW program VASP 6.6.1, and is in the meta-GGA r²SCAN unless it's under another method's name. The cell has 80 sites, on the lattice of r²SCAN in our DFT code, with one mean-value k-point, a cutoff of 500 eV and the PAW files Al and O_GW_new. Its charge has a uniform background, and its forces no correction for that. Each run began with a rough one in PBEsol, from neutral atoms, whose mismatch in charge can set off a BRMIX warning there. The form and spin that it starts from were the lowest at this charge in HSE06, in a search of many sites, shapes and spins in our DFT code, in which this charge is stable for some Fermi levels. That leaves out states whose carrier spreads into the host's bands. Such a search misses a lower form in about 4% of cases. r²SCAN relaxed that start, and moved the light atom (Al#1) by ±0.02 Å along three axes. The other force constants began as the perfect supercell's in r²SCAN, with guessed springs for new bonds. Those that a local mode needs were then calculated, by further moves along it, until at least 95% of it lay along calculated moves. That analysis is by our own code. To compare methods, the screened hybrid HSE06 and the GGAs PBEsol and RPBE were each set to relax the defect in that cell, and to move one light atom there along its stiffest axis. All keep that one lattice. Each method's own would change its values. There is no dispersion term, spin–orbit coupling, temperature or zero-point expansion of the lattice.", "lab_check": "For modes of heavier atoms, r²SCAN passed a check against 45 measured lines in semiconductors, with none in an oxide. It found no mode for one. Its harmonic values of the rest were 2.0% off on average and 9% at worst, and its changes between defects in one host were 8% off, with the right sign in 269 of the 270 that were over 3%. HSE06 was about 2% off, and PBEsol and RPBE 3 to 4% too low. Over both H and heavier atoms, 45 isotope shifts were 4.6% off. Most of the measured lines were read in abstracts, reviews and tables, and no mode in a gap of the host's bands was among them.", "known_error": "In 95 defects in oxides, nitrides and other crystals with wide gaps, a cell of about twice this size changed local modes by 0.5% on average and 2.6% at most, but for one that relaxed otherwise. A 2×2×2 k-mesh changed those of about 120 defects by 0.2% on average and 3% at most. Harder PAW files at 950 eV changed 115 defects' modes by 0.5% on average and 7% at most. Moving every atom changed three defects' by at most 0.2%. A mode near a band's edge can count as local in one cell and not in another, and one can be missed if it's weakly localised, above all in a gap, or if it lies mostly on a displaced neighbour. Under 1,000 cm⁻¹ HSE06's values, which come from its forces, are now and then rough. ", "definitions": "A local mode here lies outside the perfect crystal's phonon bands (over 1% above their top, or in a gap and 2.5% clear of them), and has at least 30% of its kinetic energy on the light atoms and their neighbours. The defect's other atoms may have modes of their own, which are given apart, and only where they were calculated and lie over 2% above the bands. The point group is that of the atoms within about 3 Å of the defect, to 0.05 Å. Modes that it makes degenerate are given as one, at their mean, since the cell's shape and its k-points can split them, and can lower the point group too. Wavenumbers are harmonic unless they're called anharmonic, and are for each element's commonest isotope. Whether a mode shows in infrared absorption or Raman scattering isn't calculated. A light atom's force constants and own wavenumbers are with every other atom held, along its three principal axes, and aren't lines of a spectrum. Its quartiles are those of the wavenumbers among which its kinetic energy along that axis is shared once all atoms move. Inside the host's bands these are rough, since they rest mostly on the perfect crystal's force constants, and are no sharp lines. A small v is a vacancy.", "notes": ["In the search r²SCAN preferred a somewhat different structure, so in r²SCAN this one may be metastable."], "structure_in_r²SCAN": {"shape": "One Al lies between the sites, with 3 O at 1.89 to 1.92 Å and 2 Al at 2.23 to 2.29 Å. Of the host's other atoms, these have drawn apart: Al–O from 1.86 to 2.60 Å, Al–O from 1.86 to 2.61 Å and Al–O from 1.86 to 2.62 Å.", "point_group": "C1", "atoms_Å": {"Al#1": "0.000 0.000 0.000", "O#2": "0.448 1.681 -0.737", "O#3": "0.587 -1.647 -0.740", "O#4": "1.579 0.041 1.085", "Al#5": "-1.073 -0.052 -1.950", "Al#6": "-0.822 -0.061 2.137"}, "largest_force_left_eV/Å": 0.008}, "electrons_in_r²SCAN": {"net_spin_μB": 0, "least_gap_within_one_spin_at_the_k_point_eV": 2.27, "energies_of_other_net_spins_above_it_unrelaxed_eV": {"2 μB": 2.27}}, "top_of_the_host's_phonon_bands_in_r²SCAN": "877 cm⁻¹, from the force constants of a perfect cell of 190 sites. Those lack the long-range field of the longest longitudinal optical waves, which may lie higher, or in a gap. Without that field a gap among the optical bands can also close, and a mode in it then isn't listed.", "local_modes": "In r²SCAN none was found about Al#1, whose motion is shared among the host's own modes, or only weakly localised.", "light_atoms_in_r²SCAN": [{"atom": "Al#1", "neighbours_Å": {"O#2": 1.889, "O#3": 1.898, "O#4": 1.916, "Al#5": 2.226, "Al#6": 2.291}, "principal_axes": [{"axis": "-0.43 -0.03 -0.90", "force_constant_eV/Å²": 27.9, "own_wavenumber_cm⁻¹": 531, "quartiles_cm⁻¹": [190, 520, 710]}, {"axis": "-0.90 -0.12 0.43", "force_constant_eV/Å²": 20.4, "own_wavenumber_cm⁻¹": 453, "quartiles_cm⁻¹": [240, 390, 590]}, {"axis": "0.12 -0.99 -0.03", "force_constant_eV/Å²": 18.1, "own_wavenumber_cm⁻¹": 427, "quartiles_cm⁻¹": [270, 340, 530]}]}], "own_wavenumber_of_Al#1_along_its_stiffest_axis": {"by_method_cm⁻¹": {"r²SCAN": 531, "HSE06": 528, "PBEsol": 519, "RPBE": 527}, "methods'_range_as_%_of_their_mean": 2.2}, "bonds_by_method_Å": {"mean from Al#1 to O#2, O#3 and O#4": {"r²SCAN": 1.901, "HSE06": 1.906, "PBEsol": 1.918, "RPBE": 1.924}}, "host_crystal": {"primitive_cell_Å": ["-4.7596 0.0000 0.0000", "2.3798 -4.1219 0.0000", "-2.3798 1.3740 4.3321"], "supercell_matrices": {"80 sites": [[-2, -2, 0], [-2, 0, 0], [0, 0, -2]]}}, "run_times": ["r²SCAN relaxation, force constants and local modes, in VASP, in the small cell (81 atoms): 1,442 s on 16 vCPUs (AMD EPYC).", "HSE06 relaxation and displacements, in VASP, in the small cell (81 atoms): 1,058 s on 16 vCPUs (Intel Xeon).", "PBEsol relaxation and displacements, in VASP, in the small cell (81 atoms): 176 s on 16 vCPUs (Intel Xeon).", "RPBE relaxation and displacements, in VASP, in the small cell (81 atoms): 337 s on 16 vCPUs (Intel Xeon).", "r²SCAN single point at another spin, in VASP, in the small cell (81 atoms): 141 s on 16 vCPUs (Intel Xeon)."]}